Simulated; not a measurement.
{"material": "P-42₁m AgYTe₂(001) on P2/c ScTaO₄(010)", "family": "junctions of semiconductors and insulators", "design": {"substrate": "ScTaO4", "film": "AgYTe2", "fit": 1}, "method": "One abrupt interface between two stoichiometric slabs in vacuum, at 0 K, with the film strained to the substrate. Indices are on the axes of each space group's standard setting. Each crystal was relaxed beforehand in r²SCAN+rVV10 in VASP. The learned potential PET-MAD ranked its faces and endings, and with D3 chose the arrangement, and but for magnetic metals and some other magnets set the film's thinning and inner displacements and each slab's far face, which DFT holds as they are. r²SCAN+rVV10 in our DFT code (PAW, 480 eV, dipole correction) relaxed up to 6 Å on each side of the interface, and the same atoms of each slab alone, for up to three pairs of endings. The values are those of the pair with the highest work of separation less the cost of its two cuts, which is the potential's less what the bare slabs gain in DFT. Band edges are those of the unstrained bulk crystals in HSE06, plus any spin–orbit shift from r²SCAN in VASP, lined up by the atoms' potentials in each slab's middle, and followed to the interface along any field there.", "check_against_measurements": {"summary": "The valence offsets were compared with published measurements on 103 pairs, whatever face was measured, and the conduction offsets on 40, many of them derived from measured gaps. They were 0.91 and 0.93 eV off (root mean square). Half of the valence offsets were within 0.38 eV, but 19 missed by over 1 eV, and the worst by 3.9 eV. Sorted afterwards, those with a face that is said to be made neutral by a partly filled plane, or with a warning of a field, did no better than predicting no change, and those with a gap of over 6 eV were about 1.2 eV off. The work and the dipole are unchecked. About a fifth of the library was added after this comparison: most of its magnets, ordered alloys and semimetals, every crystal of over 24 atoms, and those with Pr, Nd or a noble gas.", "properties": {"valence offset": {"bar": "missed, with a mean error in a change of 0.92 eV, against a bar of 0.35 and 1.76 for predicting no change", "least_change_taken_as_resolved": "0.95 eV"}, "conduction offset": {"bar": "missed, with a mean error in a change of 0.70 eV, against a bar of 0.35 and 1.42 for predicting no change", "least_change_taken_as_resolved": "0.95 eV"}}}, "warnings": ["Nothing tests how far the two crystals would react in time, or whether this interface could be grown. Other faces, endings or oxygen contents can give very different values."], "caution": "Some of these results are doubtful; see the notes after them.", "substrate": {"formula": "ScTaO4", "space_group": "P2/c", "lattice_lengths_A": [4.803, 5.675, 5.108], "face": "(010)", "cells_in_the_ending": 1, "outer_planes_before_relaxing": "O₂, Sc at 0.4 Å, Ta at 1.2 Å, O₂ at 1.6 Å", "on_the_relaxed_bare_face": "each element's outermost atom lies at a depth of 0.0 Å for O, 0.6 Å for Sc and 1.1 Å for Ta", "hse06_gap_eV": 5.79, "r2scan_rvv10_gap_without_spin_orbit_coupling_eV": 4.66, "spin_orbit_coupling_included": true, "bare_ionisation_energy_eV": 8.11, "bare_electron_affinity_eV": 2.32}, "film": {"formula": "AgYTe2", "space_group": "P-42_1m", "lattice_lengths_A": [7.124, 7.124, 4.634], "face": "(001)", "cells_in_the_ending": 1, "outer_planes_before_relaxing": "Te₂, Y at 0.4 Å, Ag₂ at 1.3 Å, Y at 2.3 Å", "on_the_relaxed_bare_face": "each element's outermost atom lies at a depth of 0.0 Å for Te, 0.8 Å for Y and 1.5 Å for Ag", "note": "The lattice lengths are the unstrained crystal's, and the bare levels the strained film's.", "hse06_gap_eV": 1.44, "r2scan_rvv10_gap_without_spin_orbit_coupling_eV": 1.08, "spin_orbit_coupling_included": true, "bare_ionisation_energy_eV": 4.99, "bare_electron_affinity_eV": 3.56}, "fit": "1 cell of AgYTe₂(001) on 2 of ScTaO₄(010), with [100] along [101], in 49.1 Å² and 136 atoms; the film is strained by +1.6% and −4.9% in the plane and +2.2% along its normal", "values": {"valence_offset_eV": 3.65, "conduction_offset_eV": -0.71, "work_of_separation_J_per_m2": 0.8, "shortest_distance_across_A": 2.34, "interface_dipole_eV": 0.53, "alignment": "straddling (type I), with the lower conduction edge in AgYTe₂ and the higher valence edge in AgYTe₂"}, "standard_errors": {"valence_offset_eV": 0.07, "conduction_offset_eV": 0.07, "interface_dipole_eV": 0.07}, "definitions": {"valence_offset_eV": "The film's valence edge less the substrate's.", "conduction_offset_eV": "The film's conduction edge less the substrate's.", "work_of_separation_J_per_m2": "The energy to part the interface into two relaxed slabs, with the film still strained.", "shortest_distance_across_A": "The shortest distance between an atom of the substrate and one of the film.", "interface_dipole_eV": "How far joining raises the film's levels against the substrate's, from where a common vacuum level puts them.", "standard_errors": "Rough allowances for tied endings, a field in a slab, charge in r²SCAN's bands or a semimetal's gap on the k-mesh. They aren't statistical, and leave out the method's own error."}, "search": ["the learned potential PET-MAD, with D3's dispersion, relaxed 32 placings, and has a work of separation of 0.88 J/m² for this one", "ScTaO₄ ends, before relaxing and in one cell of its face, in O₂, Sc at 0.4 Å, Ta at 1.2 Å, O₂ at 1.6 Å", "AgYTe₂ ends, before relaxing and in one cell of its face, in Te₂, Y at 0.4 Å, Ag₂ at 1.3 Å, Y at 2.3 Å"], "other_endings": [], "bonding": "shortest distance across 2.34 Å (Y–O, the film's atom first); contacts within 1.17 times their covalent radii and 0.7 Å of both atoms' shortest: Y–O 4.1 per nm² at 2.34–2.38 Å, Te–Sc 4.1 per nm² at 2.86–2.87 Å", "structure": {"cell_A": [[-4.673, 5.107, 0.0], [-4.933, -5.107, 0.0], [0.0, 0.0, 60.48]], "symbols": "O O Sc Ta O O O O Ta Sc O O O O Sc Ta O O O O Ta Sc O O O O Sc Ta O O O O Ta Sc O O O O Sc Ta O O O O Ta Sc O O O O Sc Ta O O O O Ta Sc O O O O Sc Ta O O O O Ta Sc O O O O Sc Ta O O O O Ta Sc O O O O Sc Ta O O O O Ta Sc O O Te Te Y Ag Ag Y Te Te Te Te Y Ag Ag Y Te Te Te Te Y Ag Ag Y Te Te Te Te Y Ag Ag Y Te Te Te Te Y Ag Ag Y Te Te", "substrate_atoms": 96, "positions_from_the_learned_potential_A": [[-3.51, 2.29, 7.69], [-1.24, 0.28, 7.69], [-4.84, -1.27, 8.3], [-2.38, 1.28, 8.77], [-8.3, -0.26, 9.31], [-6.19, -2.28, 9.31], [-1.33, 0.29, 10.46], [-3.41, 2.27, 10.46], [-7.24, -1.28, 10.92], [-4.9, -3.83, 11.68], [-5.99, -2.08, 12.08], [-8.48, -0.47, 12.08], [-3.62, 2.07, 13.35], [-1.12, 0.48, 13.35], [-4.84, -1.28, 13.71], [-2.37, 1.28, 14.53], [-8.26, -0.33, 14.94], [-6.21, -2.23, 14.94], [-1.35, 0.33, 16.14], [-3.39, 2.23, 16.14], [-7.24, -1.28, 16.55], [-4.9, -3.83, 17.37], [-5.99, -2.07, 17.73], [-8.48, -0.48, 17.73], [-3.62, 2.07, 19.03], [-1.12, 0.48, 19.03], [-4.84, -1.28, 19.38], [-2.37, 1.28, 20.21], [-8.26, -0.33, 20.62], [-6.21, -2.23, 20.62], [-1.35, 0.33, 21.81], [-3.39, 2.23, 21.81], [-7.24, -1.28, 22.22], [-4.9, -3.83, 23.05], [-5.99, -2.07, 23.4], [-8.48, -0.48, 23.4], [-3.62, 2.08, 24.69], [-1.12, 0.48, 24.69], [-4.83, -1.28, 25.05], [-2.37, 1.27, 25.84], [-8.29, -0.29, 26.3], [-6.23, -2.23, 26.3], [-1.29, 0.33, 27.48], [-3.46, 2.23, 27.47], [-7.33, -1.28, 27.93], [-4.92, -3.7, 28.54], [-6.17, -2.18, 29.01], [-8.53, -0.46, 29.17], [-3.64, -2.82, 7.69], [-6.05, 0.28, 7.69], [-4.71, 3.84, 8.3], [-7.18, 1.28, 8.77], [-3.49, -0.26, 9.31], [-6.06, 2.83, 9.31], [-6.14, 0.29, 10.46], [-3.54, -2.84, 10.46], [-2.43, -1.28, 10.92], [-4.77, 1.28, 11.68], [-5.86, 3.02, 12.08], [-3.68, -0.47, 12.08], [-3.75, -3.04, 13.35], [-5.93, 0.48, 13.35], [-4.71, 3.83, 13.71], [-7.17, 1.28, 14.53], [-3.46, -0.33, 14.94], [-6.08, 2.88, 14.94], [-6.15, 0.33, 16.14], [-3.52, -2.88, 16.14], [-2.43, -1.28, 16.55], [-4.77, 1.28, 17.37], [-5.86, 3.04, 17.73], [-3.68, -0.48, 17.73], [-3.75, -3.04, 19.03], [-5.93, 0.48, 19.03], [-4.71, 3.83, 19.38], [-7.17, 1.28, 20.21], [-3.46, -0.33, 20.62], [-6.08, 2.88, 20.62], [-6.15, 0.33, 21.81], [-3.52, -2.88, 21.81], [-2.43, -1.28, 22.22], [-4.77, 1.28, 23.05], [-5.86, 3.04, 23.4], [-3.68, -0.48, 23.4], [-3.74, -3.03, 24.72], [-5.92, 0.47, 24.72], [-4.7, 3.83, 25.02], [-7.17, 1.28, 25.86], [-3.43, -0.32, 26.27], [-6.04, 2.85, 26.31], [-6.2, 0.31, 27.54], [-3.47, -2.86, 27.51], [-2.34, -1.27, 27.93], [-4.76, 1.19, 28.57], [-5.83, 3.05, 29.22], [-3.57, -0.4, 28.95], [-1.87, -1.22, 52.79], [-7.37, -1.2, 52.79], [-4.62, -1.21, 51.77], [-6.95, 1.34, 51.4], [-2.15, 1.34, 51.41], [-4.48, 3.9, 50.55], [-4.56, 0.98, 49.84], [-4.67, -3.4, 49.84], [-1.72, -1.21, 48.0], [-7.5, -1.21, 48.0], [-4.61, -1.21, 47.53], [-6.95, 1.34, 46.66], [-2.14, 1.34, 46.65], [-4.48, 3.9, 45.67], [-4.56, 0.85, 45.26], [-4.66, -3.27, 45.26], [-1.72, -1.21, 43.26], [-7.5, -1.21, 43.26], [-4.61, -1.21, 42.79], [-6.95, 1.34, 41.93], [-2.14, 1.34, 41.91], [-4.48, 3.9, 40.93], [-4.56, 0.85, 40.52], [-4.66, -3.27, 40.52], [-1.72, -1.21, 38.53], [-7.5, -1.21, 38.52], [-4.61, -1.21, 38.06], [-6.95, 1.34, 37.19], [-2.14, 1.34, 37.17], [-4.48, 3.9, 36.19], [-4.57, 0.87, 35.84], [-4.67, -3.29, 35.84], [-1.71, -1.14, 33.78], [-7.63, -1.23, 33.66], [-4.67, -1.22, 33.51], [-6.89, 1.38, 32.83], [-2.04, 1.37, 32.54], [-4.67, 3.89, 31.06], [-4.57, 0.93, 31.42], [-4.52, -3.29, 31.36]], "relaxed_positions_A": [[-3.51, 2.29, 7.69], [-1.24, 0.28, 7.69], [-4.84, -1.27, 8.3], [-2.38, 1.28, 8.77], [-8.3, -0.26, 9.31], [-6.19, -2.28, 9.31], [-1.33, 0.29, 10.46], [-3.41, 2.27, 10.46], [-7.24, -1.28, 10.92], [-4.9, -3.83, 11.68], [-5.99, -2.08, 12.08], [-8.48, -0.47, 12.08], [-3.62, 2.07, 13.35], [-1.12, 0.48, 13.35], [-4.84, -1.28, 13.71], [-2.37, 1.28, 14.53], [-8.26, -0.33, 14.94], [-6.21, -2.23, 14.94], [-1.35, 0.33, 16.14], [-3.39, 2.23, 16.14], [-7.24, -1.28, 16.55], [-4.9, -3.83, 17.37], [-5.99, -2.07, 17.73], [-8.48, -0.48, 17.73], [-3.62, 2.07, 19.03], [-1.12, 0.48, 19.03], [-4.84, -1.28, 19.38], [-2.37, 1.28, 20.21], [-8.26, -0.33, 20.62], [-6.21, -2.23, 20.62], [-1.35, 0.33, 21.81], [-3.39, 2.23, 21.81], [-7.24, -1.28, 22.22], [-4.9, -3.83, 23.05], [-5.99, -2.07, 23.4], [-8.48, -0.48, 23.4], [-3.62, 2.08, 24.68], [-1.11, 0.48, 24.69], [-4.83, -1.28, 25.07], [-2.37, 1.28, 25.85], [-8.29, -0.3, 26.29], [-6.23, -2.22, 26.28], [-1.3, 0.34, 27.47], [-3.46, 2.23, 27.45], [-7.31, -1.29, 27.94], [-4.9, -3.74, 28.58], [-6.16, -2.22, 29.0], [-8.53, -0.5, 29.17], [-3.64, -2.82, 7.69], [-6.05, 0.28, 7.69], [-4.71, 3.84, 8.3], [-7.18, 1.28, 8.77], [-3.49, -0.26, 9.31], [-6.06, 2.83, 9.31], [-6.14, 0.29, 10.46], [-3.54, -2.84, 10.46], [-2.43, -1.28, 10.92], [-4.77, 1.28, 11.68], [-5.86, 3.02, 12.08], [-3.68, -0.47, 12.08], [-3.75, -3.04, 13.35], [-5.93, 0.48, 13.35], [-4.71, 3.83, 13.71], [-7.17, 1.28, 14.53], [-3.46, -0.33, 14.94], [-6.08, 2.88, 14.94], [-6.15, 0.33, 16.14], [-3.52, -2.88, 16.14], [-2.43, -1.28, 16.55], [-4.77, 1.28, 17.37], [-5.86, 3.04, 17.73], [-3.68, -0.48, 17.73], [-3.75, -3.04, 19.03], [-5.93, 0.48, 19.03], [-4.71, 3.83, 19.38], [-7.17, 1.28, 20.21], [-3.46, -0.33, 20.62], [-6.08, 2.88, 20.62], [-6.15, 0.33, 21.81], [-3.52, -2.88, 21.81], [-2.43, -1.28, 22.22], [-4.77, 1.28, 23.05], [-5.86, 3.04, 23.4], [-3.68, -0.48, 23.4], [-3.74, -3.03, 24.71], [-5.92, 0.48, 24.72], [-4.71, 3.83, 25.06], [-7.17, 1.28, 25.87], [-3.42, -0.34, 26.24], [-6.05, 2.85, 26.31], [-6.2, 0.32, 27.54], [-3.49, -2.86, 27.51], [-2.38, -1.26, 27.94], [-4.8, 1.25, 28.6], [-5.86, 3.09, 29.22], [-3.61, -0.35, 28.91], [-1.89, -1.22, 52.87], [-7.39, -1.19, 52.87], [-4.64, -1.21, 51.84], [-6.97, 1.34, 51.47], [-2.17, 1.34, 51.48], [-4.51, 3.9, 50.63], [-4.58, 0.98, 49.91], [-4.69, -3.4, 49.91], [-1.75, -1.21, 48.08], [-7.53, -1.21, 48.08], [-4.64, -1.21, 47.61], [-6.97, 1.34, 46.74], [-2.17, 1.34, 46.73], [-4.51, 3.9, 45.74], [-4.58, 0.85, 45.34], [-4.69, -3.27, 45.34], [-1.75, -1.21, 43.34], [-7.53, -1.21, 43.34], [-4.64, -1.21, 42.87], [-6.97, 1.34, 42.0], [-2.17, 1.34, 41.99], [-4.51, 3.9, 41.01], [-4.58, 0.85, 40.6], [-4.69, -3.27, 40.6], [-1.75, -1.21, 38.6], [-7.53, -1.21, 38.6], [-4.64, -1.21, 38.13], [-6.97, 1.34, 37.27], [-2.17, 1.34, 37.25], [-4.51, 3.9, 36.27], [-4.59, 0.87, 35.87], [-4.68, -3.29, 35.88], [-1.72, -1.08, 33.81], [-7.64, -1.27, 33.72], [-4.68, -1.23, 33.57], [-6.88, 1.37, 33.0], [-2.05, 1.4, 32.47], [-4.68, 3.9, 31.12], [-4.61, 0.92, 31.43], [-4.47, -3.3, 31.38]], "largest_force_eV_per_A": 0.058}, "notes_on_the_results": {"warnings": ["The slab of AgYTe₂ carries a field, by which its levels are put 0.45 eV lower at the interface than in its middle. The values are less sure for that."]}, "run_times": ["structure search with the learned potential PET-MAD and D3 (136 atoms): 223 s on 16 vCPUs (AMD EPYC).", "r²SCAN+rVV10 potentials and edges of a bulk crystal in our DFT code, 2 runs (8 to 12 atoms): 5 to 6 s each on 16 vCPUs (AMD EPYC).", "HSE06 band edges of a bulk crystal in our DFT code, 2 runs (8 to 12 atoms): 11 to 19 s each on 16 vCPUs (AMD EPYC).", "r²SCAN+rVV10 relaxation of a slab in our DFT code, 3 runs (40 to 136 atoms): 30 to 283 s each on 16 vCPUs (AMD EPYC, Intel Xeon).", "r²SCAN+rVV10 single point of a slab in our DFT code, 3 runs (40 to 136 atoms): 29 to 378 s each on 16 vCPUs (AMD EPYC, Intel Xeon)."]}